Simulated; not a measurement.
{"formula": "Ta2Ru5B2As", "space_group": "P4/mbm", "property": "plasma frequency and Fermi velocity", "method": {"name": "r²SCAN", "program": "The DFT code and BoltzTraP2 26.3.1", "known_error": "In our tests on 28 metals, its plasma frequencies missed the measured ones by 13% in the median and were mostly too high, most of all in the magnets Fe and FeSn, at 1.7 and 2.6 times the measured."}, "notes": ["BoltzTraP2 interpolated the bands from 96 irreducible k-points. The sums over the Fermi surface are at 300 K, without spin–orbit coupling. The plasma frequency is Drude's, unscreened. All electrons are taken to have one mean free path λ, which isn't calculated. Correlations that make electrons heavier are left out."], "structure": {"cell": {"a": 9.268, "c": 2.96}, "sites": [["Ta", "4g", 0.1755, 0.6755, 0], ["Ru", "2c", 0, 0.5, 0.5], ["Ru", "8j", 0.0693, 0.2129, 0.5], ["B", "4g", 0.376, 0.876, 0], ["As", "2a", 0, 0, 0]], "relaxed_in": "r²SCAN", "starting_structure": "a guess, made by putting other elements into another crystal's structure, and relaxing or resizing it with learned potentials"}, "values": {"plasma_frequency_eV": 3.35, "rms_fermi_velocity_1e5_m_per_s": 4.49, "resistivity_times_mean_free_path_1e-16_ohm_m2": 21.1, "lowest_plasma_frequency_eV": 2.18, "highest_plasma_frequency_eV": 4.92, "resistivity_times_mean_free_path_along_best_axis_1e-16_ohm_m2": 10.3, "resistivity_times_mean_free_path_along_worst_axis_1e-16_ohm_m2": 44.2}, "ground_state": {"method": "r²SCAN", "program": "dft", "energy_above_hull_meV_per_atom": 0, "magnetic_order": "none"}, "notes_on_the_results": {"notes": ["The plasma frequency is 2.18 eV in the ab plane and 4.92 along c, with a root mean square of 3.35. On their own k-mesh, these sums have 0.27 states per eV and atom at the Fermi level.", "The resistivity times λ is 44.2 × 10⁻¹⁶ Ω m² in the ab plane and 10.3 along c, with a harmonic mean of 21.1."]}, "run_times": {"this_property": ["r²SCAN single point with band energies, 3 runs (20 atoms, 162 k-points): from 16 s (bands at 45 k-points) to 34 s (bands at 320 k-points) on 16 vCPUs, summing to 75 s.", "BoltzTraP2, band interpolation and Boltzmann transport, 2 runs (20 atoms, 10 bands): 3 s (45 irreducible k-points) and 3 s (96 irreducible k-points) on 4 vCPUs (Intel Xeon).", "Together these used 20 vCPU-minutes."]}}